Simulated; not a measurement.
{"formula": "Y4CoB14", "space_group": "P4/mnc", "property": "plasma frequency and Fermi velocity", "method": {"name": "r²SCAN", "program": "The DFT code and BoltzTraP2 26.3.1", "known_error": "In our tests on 28 metals, its plasma frequencies missed the measured ones by 13% in the median and were mostly too high, most of all in the magnets Fe and FeSn, at 1.7 and 2.6 times the measured."}, "notes": ["BoltzTraP2 interpolated the bands from 360 irreducible k-points. The sums over the Fermi surface are at 300 K, without spin–orbit coupling. The plasma frequency is Drude's, unscreened. All electrons are taken to have one mean free path λ, which isn't calculated. Correlations that make electrons heavier are left out."], "structure": {"cell": {"a": 7.218, "c": 7.497}, "sites": [["Y", "8h", 0.1929, 0.3295, 0], ["Co", "2a", 0, 0, 0], ["B", "4e", 0, 0, 0.3882], ["B", "8g", 0.0885, 0.5885, 0.25], ["B", "16i", 0.0386, 0.8265, 0.2301]], "relaxed_in": "r²SCAN", "starting_structure": "a guess, made by putting other elements into another crystal's structure, and relaxing or resizing it with learned potentials"}, "values": {"plasma_frequency_eV": 2.84, "rms_fermi_velocity_1e5_m_per_s": 3.57, "resistivity_times_mean_free_path_1e-16_ohm_m2": 23.5, "lowest_plasma_frequency_eV": 2.7, "highest_plasma_frequency_eV": 3.09, "resistivity_times_mean_free_path_along_best_axis_1e-16_ohm_m2": 18.6, "resistivity_times_mean_free_path_along_worst_axis_1e-16_ohm_m2": 27.0}, "ground_state": {"method": "r²SCAN", "program": "dft", "energy_above_hull_meV_per_atom": 0, "magnetic_order": "none"}, "notes_on_the_results": {"notes": ["The plasma frequency is 2.70 eV in the ab plane and 3.09 along c, with a root mean square of 2.84. On their own k-mesh, these sums have 0.25 states per eV and atom at the Fermi level.", "The resistivity times λ is 27.0 × 10⁻¹⁶ Ω m² in the ab plane and 18.6 along c, with a harmonic mean of 23.5."]}, "run_times": {"this_property": ["r²SCAN single point with band energies, 7 runs (38 atoms, 128 k-points): from 16 s (bands at 30 k-points) to 50 s (bands at 320 k-points) on 16 vCPUs (AMD EPYC), summing to 3.9 min.", "BoltzTraP2, band interpolation and Boltzmann transport, 4 runs (38 atoms): from 2 s (6 bands, 30 irreducible k-points) to 3 s (7 bands, 360 irreducible k-points) on 4 vCPUs (Intel Xeon), summing to 9 s.", "Together these used 63 vCPU-minutes."]}}